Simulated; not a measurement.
{"material": "Cc Ga₂Se₃(010) on I-42d ZnGeAs₂(110)", "family": "junctions of semiconductors and insulators", "design": {"substrate": "ZnGeAs2", "film": "Ga2Se3", "fit": 1}, "method": "One abrupt interface between two stoichiometric slabs in vacuum, at 0 K, with the film strained to the substrate. Indices are on the axes of each space group's standard setting. Each crystal was relaxed beforehand in r²SCAN+rVV10 in VASP. The learned potential PET-MAD ranked its faces and endings, and with D3 chose the arrangement, and but for magnetic metals and some other magnets set the film's thinning and inner displacements and each slab's far face, which DFT holds as they are. r²SCAN+rVV10 in our DFT code (PAW, 480 eV, dipole correction) relaxed up to 6 Å on each side of the interface, and the same atoms of each slab alone, for up to three pairs of endings. The values are those of the pair with the highest work of separation less the cost of its two cuts, which is the potential's less what the bare slabs gain in DFT. Band edges are those of the unstrained bulk crystals in HSE06, plus any spin–orbit shift from r²SCAN in VASP, lined up by the atoms' potentials in each slab's middle, and followed to the interface along any field there.", "check_against_measurements": {"summary": "The valence offsets were compared with published measurements on 103 pairs, whatever face was measured, and the conduction offsets on 40, many of them derived from measured gaps. They were 0.91 and 0.93 eV off (root mean square). Half of the valence offsets were within 0.38 eV, but 19 missed by over 1 eV, and the worst by 3.9 eV. Sorted afterwards, those with a face that is said to be made neutral by a partly filled plane, or with a warning of a field, did no better than predicting no change, and those with a gap of over 6 eV were about 1.2 eV off. The work and the dipole are unchecked. About a fifth of the library was added after this comparison: most of its magnets, ordered alloys and semimetals, every crystal of over 24 atoms, and those with Pr, Nd or a noble gas.", "properties": {"valence offset": {"bar": "missed, with a mean error in a change of 0.92 eV, against a bar of 0.35 and 1.76 for predicting no change", "least_change_taken_as_resolved": "0.95 eV"}, "conduction offset": {"bar": "missed, with a mean error in a change of 0.70 eV, against a bar of 0.35 and 1.42 for predicting no change", "least_change_taken_as_resolved": "0.95 eV"}}}, "known_limit": "Our DFT code often warns that a k-mesh, which is shifted off Γ, lacks the crystal's symmetry. For 107 bulk crystals with that warning, the HSE06 gaps were within 0.1 eV of VASP's. Its effect on the slabs is untested.", "warnings": ["Nothing tests how far the two crystals would react in time, or whether this interface could be grown. Other faces, endings or oxygen contents can give very different values."], "substrate": {"formula": "ZnGeAs2", "space_group": "I-42d", "lattice_lengths_A": [5.655, 5.655, 11.166], "face": "(110)", "cells_in_the_ending": 1, "outer_planes_before_relaxing": "ZnGeAs₂, ZnGeAs₂ at 2.0 Å", "on_the_relaxed_bare_face": "each element's outermost atom lies at a depth of 0.0 Å for As, 0.8 Å for Zn and 0.8 Å for Ge", "hse06_gap_eV": 1.02, "r2scan_rvv10_gap_without_spin_orbit_coupling_eV": 0.65, "spin_orbit_coupling_included": true, "bare_ionisation_energy_eV": 5.15, "bare_electron_affinity_eV": 4.12}, "film": {"formula": "Ga2Se3", "space_group": "Cc", "lattice_lengths_A": [6.68, 11.665, 6.658], "face": "(010)", "cells_in_the_ending": 1, "outer_planes_before_relaxing": "GaSe₂, Ga₂Se₂ at 2.0 Å", "on_the_relaxed_bare_face": "each element's outermost atom lies at a depth of 0.0 Å for Se and 0.6 Å for Ga", "note": "The lattice lengths are the unstrained crystal's, and the bare levels the strained film's.", "hse06_gap_eV": 2.06, "r2scan_rvv10_gap_without_spin_orbit_coupling_eV": 1.6, "spin_orbit_coupling_included": true, "bare_ionisation_energy_eV": 5.86, "bare_electron_affinity_eV": 3.8}, "fit": "1 cell of Ga₂Se₃(010) on 1 of ZnGeAs₂(110), with [100] along [1-11], in 44.6 Å² and 88 atoms; the film is strained by +3.1% and +2.8% in the plane and −1.2% along its normal", "values": {"valence_offset_eV": -1.12, "conduction_offset_eV": -0.08, "work_of_separation_J_per_m2": 1.21, "shortest_distance_across_A": 2.4, "interface_dipole_eV": -0.41, "alignment": "between types I and II, as the two conduction edges are nearly level"}, "standard_errors": {}, "definitions": {"valence_offset_eV": "The film's valence edge less the substrate's.", "conduction_offset_eV": "The film's conduction edge less the substrate's.", "work_of_separation_J_per_m2": "The energy to part the interface into two relaxed slabs, with the film still strained.", "shortest_distance_across_A": "The shortest distance between an atom of the substrate and one of the film.", "interface_dipole_eV": "How far joining raises the film's levels against the substrate's, from where a common vacuum level puts them."}, "search": ["the learned potential PET-MAD, with D3's dispersion, relaxed 32 placings, and has a work of separation of 1.20 J/m² for this one", "ZnGeAs₂ ends, before relaxing and in one cell of its face, in ZnGeAs₂, ZnGeAs₂ at 2.0 Å", "Ga₂Se₃ ends, before relaxing and in one cell of its face, in GaSe₂, Ga₂Se₂ at 2.0 Å"], "other_endings": [], "bonding": "shortest distance across 2.40 Å (Ga–As, the film's atom first); contacts within 1.17 times their covalent radii and 0.7 Å of both atoms' shortest: Ga–As 2.2 per nm² at 2.40 Å, Se–Ge 2.2 per nm² at 2.51 Å, Se–Zn 2.2 per nm² at 2.54 Å", "structure": {"cell_A": [[6.867, 0.0, 0.0], [-2.21, 6.502, 0.0], [0.0, 0.0, 60.48]], "symbols": "As Zn Ge As As Zn Ge As As Zn Ge As As Zn Ge As As Zn Ge As As Zn Ge As As Zn Ge As As Zn Ge As As Zn Ge As As Zn Ge As As Zn Ge As As Zn Ge As Se Se Ga Se Ga Ga Se Ga Se Se Se Se Ga Se Ga Ga Se Ga Se Se Se Se Ga Se Ga Ga Se Ga Se Se Se Se Ga Se Ga Ga Se Ga Se Se", "substrate_atoms": 48, "positions_from_the_learned_potential_A": [[1.35, 3.98, 7.47], [-0.75, 3.07, 8.24], [1.51, 6.15, 8.26], [5.85, 0.65, 7.7], [2.32, 0.85, 9.81], [2.26, 3.31, 9.69], [-2.17, 6.49, 9.8], [4.6, 4.05, 9.84], [5.75, 0.8, 11.82], [1.24, 6.5, 11.83], [5.75, 3.24, 11.82], [1.19, 4.05, 11.8], [4.63, 4.06, 13.82], [0.0, -0.0, 13.82], [2.33, 3.25, 13.82], [2.3, 0.81, 13.82], [1.2, 4.07, 15.82], [-1.11, 3.25, 15.82], [3.43, -0.0, 15.82], [5.73, 0.81, 15.82], [2.3, 0.81, 17.81], [2.33, 3.25, 17.82], [0.0, -0.0, 17.82], [4.63, 4.07, 17.82], [5.73, 0.81, 19.81], [1.22, 6.5, 19.82], [-1.11, 3.25, 19.82], [1.19, 4.06, 19.82], [4.63, 4.06, 21.81], [0.0, -0.0, 21.82], [2.33, 3.25, 21.82], [2.3, 0.81, 21.82], [1.2, 4.07, 23.81], [-1.11, 3.25, 23.82], [3.43, 0.0, 23.82], [5.73, 0.81, 23.82], [2.3, 0.82, 25.8], [2.34, 3.26, 25.82], [4.65, 6.5, 25.82], [4.64, 4.07, 25.81], [5.74, 0.82, 27.82], [3.44, 0.02, 27.79], [5.74, 3.28, 27.85], [1.19, 4.08, 27.8], [4.76, 3.96, 29.97], [4.68, 6.4, 29.78], [2.47, 3.23, 29.69], [2.29, 0.81, 29.76], [2.38, 0.72, 53.01], [4.67, 4.12, 52.85], [2.73, 2.92, 52.39], [5.82, 0.74, 51.07], [-1.07, 3.2, 50.98], [3.4, 0.03, 50.98], [1.25, 4.03, 50.85], [0.24, 0.03, 49.09], [2.44, 0.84, 48.99], [4.64, 4.04, 48.98], [5.75, 0.79, 47.17], [1.32, 4.14, 47.14], [-0.86, 3.26, 47.08], [2.41, 0.76, 45.29], [2.36, 3.25, 45.24], [-2.17, 6.5, 45.16], [4.74, 4.01, 45.1], [3.68, 0.01, 43.31], [5.86, 0.89, 43.25], [1.21, 4.03, 43.22], [2.32, 0.79, 41.41], [4.75, 4.14, 41.38], [2.57, 3.26, 41.32], [5.85, 0.76, 39.53], [-1.07, 3.25, 39.48], [1.26, 6.5, 39.4], [1.3, 4.01, 39.34], [0.25, 0.01, 37.55], [2.43, 0.89, 37.49], [4.64, 4.03, 37.46], [5.75, 0.79, 35.64], [1.31, 4.16, 35.58], [-0.86, 3.27, 35.58], [2.42, 0.77, 33.78], [2.35, 3.25, 33.69], [-2.13, 6.48, 33.67], [4.74, 4.01, 33.58], [3.54, 0.06, 31.68], [5.8, 0.92, 31.8], [1.21, 4.06, 31.67]], "relaxed_positions_A": [[1.35, 3.98, 7.47], [-0.75, 3.07, 8.24], [1.51, 6.15, 8.26], [5.85, 0.65, 7.7], [2.32, 0.85, 9.81], [2.26, 3.31, 9.69], [-2.17, 6.49, 9.8], [4.6, 4.05, 9.84], [5.75, 0.8, 11.82], [1.24, 6.5, 11.83], [5.75, 3.24, 11.82], [1.19, 4.05, 11.8], [4.63, 4.06, 13.82], [0.0, 0.0, 13.82], [2.33, 3.25, 13.82], [2.3, 0.81, 13.82], [1.2, 4.07, 15.82], [-1.11, 3.25, 15.82], [3.43, 0.0, 15.82], [5.73, 0.81, 15.82], [2.3, 0.81, 17.81], [2.33, 3.25, 17.82], [0.0, 0.0, 17.82], [4.63, 4.07, 17.82], [5.73, 0.81, 19.81], [1.22, 6.5, 19.82], [-1.11, 3.25, 19.82], [1.19, 4.06, 19.82], [4.63, 4.06, 21.81], [0.0, 0.0, 21.82], [2.33, 3.25, 21.82], [2.3, 0.81, 21.82], [1.2, 4.07, 23.81], [-1.11, 3.25, 23.82], [3.43, 0.0, 23.82], [5.73, 0.81, 23.82], [2.29, 0.82, 25.8], [2.34, 3.26, 25.81], [4.65, 6.5, 25.82], [4.64, 4.07, 25.82], [5.74, 0.82, 27.82], [3.45, 0.01, 27.78], [5.75, 3.27, 27.86], [1.19, 4.08, 27.8], [4.76, 3.94, 29.98], [4.68, 6.38, 29.75], [2.47, 3.22, 29.68], [2.29, 0.81, 29.78], [2.37, 0.74, 53.01], [4.66, 4.13, 52.84], [2.72, 2.94, 52.38], [5.81, 0.76, 51.07], [-1.08, 3.22, 50.97], [3.39, 0.04, 50.97], [1.24, 4.04, 50.84], [0.23, 0.05, 49.08], [2.43, 0.86, 48.98], [4.63, 4.06, 48.97], [5.74, 0.8, 47.17], [1.31, 4.16, 47.14], [-0.87, 3.28, 47.08], [2.4, 0.77, 45.29], [2.35, 3.26, 45.23], [-2.18, 6.51, 45.15], [4.73, 4.03, 45.09], [3.67, 0.03, 43.3], [5.85, 0.91, 43.25], [1.2, 4.05, 43.22], [2.31, 0.8, 41.41], [4.75, 4.16, 41.38], [2.57, 3.28, 41.32], [5.84, 0.77, 39.53], [-1.08, 3.26, 39.47], [1.25, 6.51, 39.39], [1.29, 4.03, 39.33], [0.24, 0.03, 37.54], [2.42, 0.91, 37.49], [4.63, 4.05, 37.46], [5.75, 0.8, 35.64], [1.3, 4.17, 35.59], [-0.87, 3.28, 35.56], [2.42, 0.77, 33.79], [2.33, 3.25, 33.68], [-2.13, 6.48, 33.66], [4.72, 4.01, 33.58], [3.55, 0.06, 31.68], [5.81, 0.93, 31.79], [1.21, 4.07, 31.67]], "largest_force_eV_per_A": 0.035}, "run_times": ["structure search with the learned potential PET-MAD and D3 (88 atoms): 214 s on 16 vCPUs (AMD EPYC).", "r²SCAN+rVV10 potentials and edges of a bulk crystal in our DFT code, 2 runs (8 to 10 atoms): 7 to 39 s each on 16 vCPUs (AMD EPYC, Intel Xeon).", "HSE06 band edges of a bulk crystal in our DFT code, 2 runs (8 to 10 atoms): 19 to 28 s each on 16 vCPUs (AMD EPYC, Intel Xeon).", "r²SCAN+rVV10 relaxation of a slab in our DFT code, 3 runs (40 to 88 atoms): 53 to 916 s each on 16 vCPUs (AMD EPYC, Intel Xeon).", "r²SCAN+rVV10 single point of a slab in our DFT code, 3 runs (40 to 88 atoms): 42 to 360 s each on 16 vCPUs (Intel Xeon)."]}